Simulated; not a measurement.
{"property": "nucleation of a metal on a surface: a small cluster, flat against heaped", "metal": "Re", "atoms": 6, "substrate": "bare rutile TiO₂(110)", "series": ["Re clusters on bare rutile TiO₂(110), by the number of atoms", "Clusters of 6 atoms on bare rutile TiO₂(110), by the metal", "Clusters of 6 Re atoms, by the substrate"], "slab": "The slab was cut from the bulk crystal, with 3 trilayers, of which the lowest is held. Its back has split water, which stands in for the crystal below. Its cell has 126 atoms. Binding on this face swings with the number of layers. The slab's highest filled level lies in its lower half, about 0.3 eV inside the upper half's gap.", "method": "Plane-wave PAW DFT, with a dipole correction, a 2×2 k-mesh and 0.03 eV of Gaussian smearing, from which the energies are extrapolated to none. r²SCAN+rVV10 (cutoff 570 eV) chose the structures. PBEsol (510 eV) and rev-vdW-DF2 (510 eV) relaxed those again wherever they give a value, with no wider search. All are on r²SCAN+rVV10's lattice. HSE06+D3(BJ) (510 eV) gives single points on r²SCAN+rVV10's structures. In the DFT code each final energy had a search for lower electronic states with collinear spins, which doesn't try every magnetic order. There is no spin–orbit, zero-point or thermal term, and no vibrations were calculated. The free atom is in each method's lowest state, which needn't be the real atom's.", "search": "The learned potentials PET-MAD-S v1.6.0 and PET-OMat-S v1.0.0 (with D3) and a third one relaxed 510 random, grown and altered starts, and any that split or came within 4.3 Å of its periodic image was dropped. r²SCAN+rVV10 at 450 eV on a 1×1 k-mesh shifted off Γ began to relax 27 of their low structures, and went on with 8, of which 4 had the full settings. A potential also chose some of the relaxations' steps, but every structure here ends on DFT's own forces (at most 0.06 eV/Å, or 0.08 in the other relaxed methods).", "definitions": "A cluster is heaped if an atom sits on top of others, or stands over 1.2 Å above one and clearly further from the slab, so an upright one counts. Any other is called flat, and can be tilted, puckered or even three-dimensional. Either may be a saddle. One under which a bond of the slab has parted counts apart, as reacted. Reactions, alloying and defects weren't searched for. But for their difference, the energies are of the lower of flat and heaped, and a positive binding is a gain.", "known_errors": "This method missed our own marks against measurements. In r²SCAN+rVV10, dimers' binding on metals had a median error of 47% (0.09 eV; always guessing the measured median gives 34%), too strong in 6 of 14, with the right sign in 10 of 11 changes over 0.1 eV. Lone atoms' binding, nearly all on metals, had a median error of 26% (0.53 eV; always guessing the measured median gives 15%), too strong in 21 of 26, with the right sign in 48 of 62 changes over 0.1 eV. Whether the flat cluster of six is the lower gave the observed wetting in 50 of 59 pairs, and wrongly said 'wets' in 9 and 'does not wet' in 0, while guessing that metals alone are wetted gets 50. No nitride, silica or passivated face was among these. A search of twice the effort from another seed, on 25 random pairs of this sort, ended over 0.1 eV lower for 8 of 129 structures and as much higher for 1 (by at most 1.2 eV, or 11% of that one's binding against free atoms). It found 6 forms that the first hadn't, and missed 3. With a denser mesh (and a metal one layer thicker) or a wider sheet, the binding per atom of 12 clusters of four against free atoms moved by at most 0.09 eV (2%). Heaped less flat moved by at most 0.11 eV (10% of its mean size), but for one case whose new search missed the lowest heap, by 2.0 eV.", "doubts": ["Some of these results are doubtful; see the notes after them."], "energies_eV": {"heaped less flat, for the whole cluster (positive if flat is lower)": {"r²SCAN+rVV10": -2.08, "HSE06+D3(BJ)": -1.81}, "binding per atom, against lone adatoms": {"r²SCAN+rVV10": 2.56, "PBEsol": 2.59, "rev-vdW-DF2": 2.38, "HSE06+D3(BJ)": 2.85}, "binding of the last atom, against a lone adatom": {"r²SCAN+rVV10": 3.17, "PBEsol": 3.29, "rev-vdW-DF2": 3.11}, "energy per atom over the bulk metal": {"r²SCAN+rVV10": 2.65, "PBEsol": 2.59, "rev-vdW-DF2": 2.49}, "binding per atom, against free atoms": {"r²SCAN+rVV10": 5.31, "PBEsol": 6.2, "rev-vdW-DF2": 5.59, "HSE06+D3(BJ)": 4.72}, "binding against two clusters, of 4 and 2 atoms": {"r²SCAN+rVV10": 3.25, "PBEsol": 3.65, "rev-vdW-DF2": 3.55, "HSE06+D3(BJ)": 2.98}, "binding against two clusters, of 3 and 3 atoms": {"r²SCAN+rVV10": 3.65, "PBEsol": 4.02, "rev-vdW-DF2": 3.65}}, "agreement_on_the_sign": {"heaped less flat, for the whole cluster (positive if flat is lower)": "all 2 methods agree", "binding per atom, against lone adatoms": "all 4 methods agree"}, "changes_of_form": ["In PBEsol the flat cluster reacted with the surface.", "In rev-vdW-DF2 the flat cluster became heaped."], "structures_in_r²SCAN+rVV10": {"surface_cell_ang": [[10.97, 0.0], [3.31, 10.46]], "flat": {"shape": "planar", "raised_atoms": 0, "distances_between_neighbours_ang": [2.28, 2.31, 2.35, 2.35, 2.46, 2.47, 2.59, 2.81, 2.82], "each_atom's_nearest_in_the_slab_ang": ["O 2.03, O 2.29", "O 2.04, O 2.21", "Ti 2.77, O 3.15, Ti 3.17", "O 2.06", "O 2.05", "O 2.11, O 2.40"], "heights_over_the_clean_slab's_highest_atom_but_H_ang": [0.65, 1.07, 1.35, 0.88, 1.15, 1.03], "largest_move_of_a_slab_atom_but_H_ang": 0.48, "bader_charge_e": 2.22, "atoms'_Hirshfeld_moments_muB": [0.3, -0.9, 0.0, -0.9, 0.0, 0.3], "moment_of_the_cell_muB": -0.6, "work_function_eV": 4.86, "binding_within_the_cluster_lifted_off_and_frozen_eV": 19.62, "binding_of_that_frozen_cluster_to_the_slab_eV": 10.17, "distance_to_its_periodic_image_ang": 6.0, "atoms_from_its_middle_ang": ["Re -1.20 -2.17 -0.37", "Re 1.19 -1.27 0.05", "Re -0.40 0.44 0.33", "Re -2.65 -0.43 -0.14", "Re 0.70 2.51 0.12", "Re 2.35 0.91 0.00"], "nearest_slab_atoms_ang": ["O -1.45 -2.28 -2.38", "O 0.90 -2.98 -1.02", "O -0.35 3.92 -0.94", "O -2.97 -0.23 -2.16", "O 3.39 1.37 -1.77", "O 3.19 -1.16 -0.90", "O -1.49 -4.35 -1.00", "Ti 1.25 1.51 -2.16", "Ti -0.91 -0.33 -2.27", "Ti 2.11 -1.98 -2.41", "O -2.82 2.18 -1.05", "O -5.15 0.45 -0.94", "O 1.95 3.44 -2.17", "O 0.97 -0.46 -2.62", "Ti -0.17 -3.97 -2.41", "Ti -3.42 -2.11 -2.51", "O -0.65 1.61 -2.58", "Ti -4.18 1.51 -2.13", "Ti 4.56 -0.36 -2.08", "Ti 0.68 5.00 -2.10"]}, "heaped": {"shape": "three-dimensional", "raised_atoms": 2, "distances_between_neighbours_ang": [2.33, 2.33, 2.34, 2.34, 2.38, 2.38, 2.47, 2.72, 2.78, 2.99, 2.99], "each_atom's_nearest_in_the_slab_ang": ["O 2.06, O 2.12", "O 2.06, O 2.12", "O 1.99", "O 1.99", "O 3.84", "Ti 4.12"], "heights_over_the_clean_slab's_highest_atom_but_H_ang": [0.83, 0.83, 0.74, 0.74, 2.65, 2.59], "largest_move_of_a_slab_atom_but_H_ang": 0.46, "bader_charge_e": 2.17, "atoms'_Hirshfeld_moments_muB": [0.0, 0.0, -0.2, -0.2, 0.1, 0.9], "moment_of_the_cell_muB": 1.1, "work_function_eV": 3.99, "binding_within_the_cluster_lifted_off_and_frozen_eV": 21.59, "binding_of_that_frozen_cluster_to_the_slab_eV": 10.28, "distance_to_its_periodic_image_ang": 7.5, "atoms_from_its_middle_ang": ["Re 1.66 -0.51 -0.56", "Re 0.02 1.74 -0.56", "Re -1.88 0.31 -0.66", "Re -0.27 -1.89 -0.66", "Re 1.23 0.90 1.25", "Re -0.76 -0.56 1.19"], "nearest_slab_atoms_ang": ["O 0.10 -3.74 -1.30", "O -3.53 1.23 -1.30", "O 2.61 -2.14 -1.39", "O -1.25 3.14 -1.39", "O 1.07 2.36 -2.29", "O 2.58 0.31 -2.30", "O -1.51 0.64 -2.91", "O 0.15 -1.63 -2.91", "Ti 0.46 0.34 -2.63", "Ti -1.79 -1.31 -2.73", "Ti -2.46 2.31 -2.79", "Ti 1.46 -3.04 -2.80", "Ti -0.06 4.11 -2.53", "Ti 3.90 -1.30 -2.53", "O -3.78 -1.20 -2.57", "O -2.28 -3.24 -2.58", "O 4.97 -0.41 -1.36", "O 1.11 4.86 -1.36"]}}, "states_in_HSE06+D3(BJ)": {"flat": {"moment_of_the_cell_muB": -0.5, "work_function_eV": 4.44}, "heaped": {"moment_of_the_cell_muB": 1.0, "work_function_eV": 3.77}, "clean slab": {"band_edges_from_the_vacuum_on_a_2x2_mesh_through_Gamma_eV": [-8.27, -4.88]}, "D3's_part_of_heaped_less_flat_which_can_jump_with_coordination_eV": 0.45}, "lone_adatom": {"binding_against_the_free_atom_eV": {"r²SCAN+rVV10": 2.75, "PBEsol": 3.61, "rev-vdW-DF2": 3.21, "HSE06+D3(BJ)": 1.87}, "in_r²SCAN+rVV10": {"each_atom's_nearest_in_the_slab_ang": ["O 1.77, O 1.78"], "heights_over_the_clean_slab's_highest_atom_but_H_ang": [0.85], "largest_move_of_a_slab_atom_but_H_ang": 0.51, "bader_charge_e": 1.19, "atoms'_Hirshfeld_moments_muB": [1.0], "moment_of_the_cell_muB": 0.6, "work_function_eV": 4.7}}, "free_atom's_unpaired_electrons": {"r²SCAN+rVV10": 5.0, "PBEsol": 5.0, "rev-vdW-DF2": 5.0, "HSE06+D3(BJ)": 5.0}, "bulk_metal_cohesive_energy_eV": {"r²SCAN+rVV10": 7.96, "PBEsol": 8.79, "rev-vdW-DF2": 8.08}, "clean_slab_in_r²SCAN+rVV10": {"band_edges_from_the_vacuum_on_a_2x2_mesh_through_Gamma_eV": [-7.53, -5.3]}, "other_runs": "Those of the lone adatom, the clean slab and the other references are in this pair's record of two atoms, and each smaller cluster's in its own.", "notes_on_the_results": {"doubts": ["With 1 and 4 Re a reacted structure lies lower in r²SCAN+rVV10, so the intact ones that the energies use are only metastable.", "The program questioned the state or energy of the lone adatom in HSE06+D3(BJ) (changed_filling, gap_may_close), the flat cluster in HSE06+D3(BJ) (dispersion_reference_change, excitonic_instability) and the heaped cluster in HSE06+D3(BJ) (excitonic_instability)."]}, "run_times": ["relaxations with a learned potential, and not DFT, 5 runs (132 atoms): 3 to 41 s each on one shared H100.", "search for a cluster's structures on the learned potential PET-MAD-S v1.6.0 (132 atoms): 1,376 s on 8 vCPUs (AMD EPYC).", "search for a cluster's structures on the learned potential PET-OMat-S v1.0.0 (132 atoms): 1,049 s on 8 vCPUs (AMD EPYC).", "r²SCAN+rVV10 points of a first look at a cluster, in the DFT code, 14 runs (132 atoms): 19 to 36 s each on one H100.", "r²SCAN+rVV10 points of a first look at a cluster (first steps chosen on PET-MAD-S v1.6.0, corrected to them), in the DFT code, 6 runs (132 atoms): 30 to 60 s each on one H100.", "r²SCAN+rVV10 points of a first look at a cluster (first steps chosen on PET-OMat-S v1.0.0, corrected to them), in the DFT code, 7 runs (132 atoms): 29 to 56 s each on one H100.", "r²SCAN+rVV10 points that relax a cluster, in the DFT code, 6 runs (132 atoms): 33 to 66 s each on one H100.", "r²SCAN+rVV10 points that relax a cluster (first steps chosen on PET-MAD-S v1.6.0, corrected to them), in the DFT code, 2 runs (132 atoms): 35 to 47 s each on one H100.", "r²SCAN+rVV10 points that relax a cluster, with the search for lower states, in the DFT code, 2 runs (132 atoms): 66 to 80 s each on one H100.", "r²SCAN+rVV10 points that relax a cluster, with the search for lower states (first steps chosen on PET-MAD-S v1.6.0, corrected to them), in the DFT code, 2 runs (132 atoms): 72 to 77 s each on one H100.", "PBEsol points that relax a cluster, with the search for lower states, in the DFT code, 4 runs (132 atoms): 42 to 78 s each on one H100.", "rev-vdW-DF2 points that relax a cluster, with the search for lower states, in the DFT code, 3 runs (132 atoms): 33 to 83 s each on one H100.", "HSE06+D3(BJ) single point of a cluster on its slab, with the search for lower states, in the DFT code, 2 runs (132 atoms): 131 to 152 s each on one H100.", "r²SCAN+rVV10 single points of a cluster lifted off its slab, with the search for lower states, in the DFT code, 2 runs (6 atoms): 23 to 27 s each on one H100."]}